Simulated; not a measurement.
{"step": "SiH3N(C(CH3)(NCH3))(CH3)* → Me-amd* + SiH3*", "abbreviations": {"Me-amd": "N,N'-dimethylacetamidinate, C4H9N2"}, "face": "NiSi(010)", "method": "r²SCAN+rVV10 single points in two plane-wave PAW programs, our DFT code and VASP 6.6.1 (at 600 eV, mostly on its GW or hard potentials, with real-space projectors and from a rough start in RPBE), on a saddle and the minima on its two sides, as rev-vdW-DF2 made them from a learned potential's path. They share the slab of 80 atoms, the k-mesh and the smearing. Both values are without spin, so that they can be compared. rev-vdW-DF2 found no moment at the saddle, though r²SCAN may have a lower, magnetic state. The minima needn't be the lowest states of the reactants and products, and a star marks what is adsorbed. This tests the programs, and says nothing of the functional's own error.", "bonded": {"before": "N to 1 Si; Si to 2 Ni; H to 1 Ni (×2)", "top": "N to 1 Si (×2); Si to 2 Ni and 1 Si; H to 1 Ni (×2)", "after": "N to 1 Si (×2); Si to 2 Ni and 1 Si; H to 1 Ni (×2)"}, "top_above_the_minimum_before_it_eV": {"our DFT code": 0.205, "VASP": 0.211, "difference": "0.006 eV, 2.9% of their mean size"}, "top_above_the_minimum_after_it_eV": {"our DFT code": 1.198, "VASP": 1.205, "difference": "0.007 eV, 0.6% of their mean size"}, "run_times": ["r²SCAN+rVV10 single point on a slab in our DFT code, with a search for lower electronic states, 3 runs (99 atoms): 208 to 352 s each on 16 vCPUs (AMD EPYC, Intel Xeon)."]}